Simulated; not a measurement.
{"material": "F-43m AlP(110) on Pnma SrIn₂O₄(001)", "family": "junctions of semiconductors and insulators", "design": {"substrate": "SrIn2O4", "film": "AlP", "fit": 1}, "method": "One abrupt interface between two stoichiometric slabs in vacuum, at 0 K, with the film strained to the substrate. Indices are on the axes of each space group's standard setting. Each crystal was relaxed beforehand in r²SCAN+rVV10 in VASP. The learned potential PET-MAD ranked its faces and endings, and with D3 chose the arrangement, and but for magnetic metals and some other magnets set the film's thinning and inner displacements and each slab's far face, which DFT holds as they are. r²SCAN+rVV10 in our DFT code (PAW, 480 eV, dipole correction) relaxed up to 6 Å on each side of the interface, and the same atoms of each slab alone, for up to three pairs of endings. The values are those of the pair with the highest work of separation less the cost of its two cuts, which is the potential's less what the bare slabs gain in DFT. Band edges are those of the unstrained bulk crystals in HSE06, plus any spin–orbit shift from r²SCAN in VASP, lined up by the atoms' potentials in each slab's middle, and followed to the interface along any field there.", "check_against_measurements": {"summary": "The valence offsets were compared with published measurements on 103 pairs, whatever face was measured, and the conduction offsets on 40, many of them derived from measured gaps. They were 0.91 and 0.93 eV off (root mean square). Half of the valence offsets were within 0.38 eV, but 19 missed by over 1 eV, and the worst by 3.9 eV. Sorted afterwards, those with a face that is said to be made neutral by a partly filled plane, or with a warning of a field, did no better than predicting no change, and those with a gap of over 6 eV were about 1.2 eV off. The work and the dipole are unchecked. About a fifth of the library was added after this comparison: most of its magnets, ordered alloys and semimetals, every crystal of over 24 atoms, and those with Pr, Nd or a noble gas.", "properties": {"valence offset": {"bar": "missed, with a mean error in a change of 0.92 eV, against a bar of 0.35 and 1.76 for predicting no change", "least_change_taken_as_resolved": "0.95 eV"}, "conduction offset": {"bar": "missed, with a mean error in a change of 0.70 eV, against a bar of 0.35 and 1.42 for predicting no change", "least_change_taken_as_resolved": "0.95 eV"}}}, "known_limit": "Our DFT code often warns that a k-mesh, which is shifted off Γ, lacks the crystal's symmetry. For 107 bulk crystals with that warning, the HSE06 gaps were within 0.1 eV of VASP's. Its effect on the slabs is untested.", "warnings": ["Only those faces of SrIn₂O₄ that have small cells were tried, so it may have one of lower energy.", "Nothing tests how far the two crystals would react in time, or whether this interface could be grown. Other faces, endings or oxygen contents can give very different values."], "caution": "Some of these results are doubtful; see the notes after them.", "substrate": {"formula": "SrIn2O4", "space_group": "Pnma", "lattice_lengths_A": [9.829, 3.275, 11.516], "face": "(001)", "cells_in_the_ending": 1, "outer_planes_before_relaxing": "O, SrO at 0.7 Å, In₂ at 1.3 Å, O at 1.6 Å", "on_the_relaxed_bare_face": "each element's outermost atom lies at a depth of 0.0 Å for O, 0.7 Å for Sr and 1.0 Å for In", "hse06_gap_eV": 3.49, "r2scan_rvv10_gap_without_spin_orbit_coupling_eV": 2.58, "spin_orbit_coupling_included": true, "bare_ionisation_energy_eV": 6.8, "bare_electron_affinity_eV": 3.31}, "film": {"formula": "AlP", "space_group": "F-43m", "lattice_lengths_A": [5.464, 5.464, 5.464], "face": "(110)", "cells_in_the_ending": 1, "outer_planes_before_relaxing": "AlP, AlP at 1.9 Å", "on_the_relaxed_bare_face": "each element's outermost atom lies at a depth of 0.0 Å for P and 0.6 Å for Al", "note": "The lattice lengths are the unstrained crystal's, and the bare levels the strained film's.", "hse06_gap_eV": 2.27, "r2scan_rvv10_gap_without_spin_orbit_coupling_eV": 1.86, "spin_orbit_coupling_included": false, "bare_ionisation_energy_eV": 6.33, "bare_electron_affinity_eV": 4.07}, "fit": "3 cells of AlP(110) on 2 of SrIn₂O₄(001), with [1-1-2] along [010], in 64.4 Å² and 172 atoms; the film is strained by +3.9% and −2.1% in the plane and −0.1% along its normal", "values": {"valence_offset_eV": 1.79, "conduction_offset_eV": 0.57, "work_of_separation_J_per_m2": 1.13, "shortest_distance_across_A": 1.7, "interface_dipole_eV": 1.32, "alignment": "staggered (type II), with the lower conduction edge in SrIn₂O₄ and the higher valence edge in AlP"}, "standard_errors": {"valence_offset_eV": 0.05, "conduction_offset_eV": 0.05, "interface_dipole_eV": 0.05}, "definitions": {"valence_offset_eV": "The film's valence edge less the substrate's.", "conduction_offset_eV": "The film's conduction edge less the substrate's.", "work_of_separation_J_per_m2": "The energy to part the interface into two relaxed slabs, with the film still strained.", "shortest_distance_across_A": "The shortest distance between an atom of the substrate and one of the film.", "interface_dipole_eV": "How far joining raises the film's levels against the substrate's, from where a common vacuum level puts them.", "standard_errors": "Rough allowances for tied endings, a field in a slab, charge in r²SCAN's bands or a semimetal's gap on the k-mesh. They aren't statistical, and leave out the method's own error."}, "search": ["the learned potential PET-MAD, with D3's dispersion, relaxed 32 placings, and has a work of separation of 1.42 J/m² for this one", "SrIn₂O₄ ends, before relaxing and in one cell of its face, in O, SrO at 0.7 Å, In₂ at 1.3 Å, O at 1.6 Å", "AlP ends, before relaxing and in one cell of its face, in AlP, AlP at 1.9 Å"], "other_endings": [], "bonding": "shortest distance across 1.70 Å (P–O, the film's atom first); contacts within 1.17 times their covalent radii and 0.7 Å of both atoms' shortest: P–O 1.6 per nm² at 1.70 Å, Al–O 3.1 per nm² at 1.77–1.85 Å, P–Sr 3.1 per nm² at 2.87–3.27 Å, P–In 1.6 per nm² at 2.88 Å", "structure": {"cell_A": [[6.55, 0.0, 0.0], [0.0, 9.829, 0.0], [0.0, 0.0, 56.0]], "symbols": "O O Sr In In O O O O In In Sr O O O O Sr In In O O O O In In Sr O O O O Sr In In O O O O In In Sr O O O O Sr In In O O O O In In Sr O O O O Sr In In O O O O In In Sr O O O O Sr In In O O O O In In Sr O O O O Sr In In O O O O In In Sr O O O O Sr In In O O O O In In Sr O O Al P Al P Al P Al P Al P Al P Al P Al P Al P Al P Al P Al P Al P Al P Al P Al P Al P Al P Al P Al P Al P Al P Al P Al P Al P Al P Al P Al P Al P Al P", "substrate_atoms": 112, "positions_from_the_learned_potential_A": [[0.82, 9.71, 7.45], [2.46, 2.83, 8.06], [0.82, 7.48, 8.2], [0.82, 4.0, 8.56], [2.46, 0.72, 8.43], [2.45, 5.59, 8.65], [2.46, 8.48, 9.66], [0.82, 1.16, 10.05], [0.82, 4.18, 10.66], [0.82, 9.05, 11.03], [2.46, 5.62, 11.03], [2.46, 2.37, 11.5], [0.82, 6.92, 11.68], [2.46, 9.59, 12.32], [2.46, 4.69, 13.03], [0.82, 2.03, 13.6], [2.46, 7.31, 13.77], [2.46, 0.69, 14.25], [0.82, 4.12, 14.31], [0.82, 9.04, 14.67], [0.82, 6.11, 15.29], [2.46, 3.72, 15.77], [2.46, 0.79, 16.39], [2.46, 5.71, 16.75], [0.82, 9.14, 16.81], [0.82, 2.51, 17.29], [2.46, 7.8, 17.45], [0.82, 5.13, 18.03], [0.82, 0.22, 18.78], [2.46, 2.88, 19.36], [0.82, 7.43, 19.53], [0.82, 4.23, 20.01], [2.46, 0.8, 20.06], [2.46, 5.71, 20.43], [2.46, 8.64, 21.05], [0.82, 1.19, 21.53], [0.82, 4.12, 22.15], [0.82, 9.03, 22.51], [2.46, 5.6, 22.57], [2.46, 2.4, 23.04], [0.82, 6.95, 23.21], [2.46, 9.61, 23.79], [2.47, 4.71, 24.58], [0.83, 2.05, 25.31], [2.44, 7.32, 25.35], [2.46, 0.65, 25.77], [0.8, 4.16, 25.74], [0.78, 9.09, 26.28], [0.74, 6.04, 26.78], [2.55, 3.73, 27.33], [2.55, 0.76, 28.03], [2.44, 5.66, 28.23], [0.82, 9.02, 28.51], [0.85, 2.46, 28.38], [2.43, 7.7, 28.17], [0.78, 5.02, 29.49], [4.09, 9.71, 7.45], [5.73, 2.83, 8.06], [4.09, 7.48, 8.2], [4.09, 4.0, 8.56], [5.73, 0.72, 8.43], [5.73, 5.59, 8.65], [5.73, 8.48, 9.66], [4.09, 1.16, 10.05], [4.09, 4.18, 10.66], [4.09, 9.05, 11.03], [5.73, 5.62, 11.03], [5.73, 2.37, 11.5], [4.09, 6.92, 11.68], [5.73, 9.59, 12.32], [5.73, 4.69, 13.03], [4.09, 2.03, 13.6], [5.73, 7.31, 13.77], [5.73, 0.69, 14.25], [4.09, 4.12, 14.31], [4.09, 9.04, 14.67], [4.09, 6.11, 15.29], [5.73, 3.72, 15.77], [5.73, 0.79, 16.39], [5.73, 5.71, 16.75], [4.09, 9.14, 16.81], [4.09, 2.51, 17.29], [5.73, 7.8, 17.45], [4.09, 5.13, 18.03], [4.09, 0.22, 18.78], [5.73, 2.88, 19.36], [4.09, 7.43, 19.53], [4.09, 4.23, 20.01], [5.73, 0.8, 20.06], [5.73, 5.71, 20.43], [5.73, 8.64, 21.05], [4.09, 1.19, 21.53], [4.09, 4.12, 22.15], [4.09, 9.03, 22.51], [5.73, 5.6, 22.57], [5.73, 2.4, 23.04], [4.09, 6.95, 23.21], [5.73, 9.61, 23.79], [5.71, 4.66, 24.53], [4.09, 2.01, 25.18], [5.73, 7.33, 25.19], [5.73, 0.66, 25.77], [4.1, 4.09, 25.81], [4.12, 9.05, 26.1], [4.17, 6.08, 26.81], [5.67, 3.68, 27.33], [5.69, 0.64, 28.08], [5.72, 5.71, 28.22], [4.04, 9.02, 28.2], [4.18, 2.49, 28.92], [5.49, 7.82, 29.28], [4.08, 4.99, 29.59], [0.95, 7.74, 47.95], [5.52, 8.77, 48.55], [4.55, 7.99, 46.53], [2.36, 8.85, 46.45], [1.27, 7.97, 44.51], [5.62, 8.83, 44.55], [4.55, 7.98, 42.61], [2.36, 8.84, 42.61], [1.28, 7.98, 40.68], [5.63, 8.84, 40.68], [4.55, 7.98, 38.75], [2.36, 8.84, 38.75], [1.28, 7.98, 36.82], [5.63, 8.84, 36.82], [4.58, 7.99, 34.88], [2.37, 8.84, 34.87], [1.33, 8.0, 32.93], [5.66, 8.82, 32.88], [4.68, 7.84, 30.96], [2.37, 8.86, 30.91], [3.14, 4.47, 47.95], [1.15, 5.49, 48.55], [0.18, 4.71, 46.53], [4.54, 5.57, 46.45], [3.45, 4.7, 44.51], [1.25, 5.55, 44.55], [0.19, 4.71, 42.61], [4.54, 5.56, 42.61], [3.46, 4.71, 40.68], [1.27, 5.56, 40.68], [0.19, 4.71, 38.75], [4.54, 5.56, 38.75], [3.46, 4.71, 36.82], [1.27, 5.56, 36.82], [0.18, 4.71, 34.92], [4.55, 5.57, 34.88], [3.41, 4.7, 33.04], [1.27, 5.6, 33.0], [0.26, 4.66, 31.15], [4.57, 5.48, 31.16], [5.32, 1.19, 47.95], [3.34, 2.21, 48.55], [2.37, 1.44, 46.53], [0.17, 2.29, 46.45], [5.64, 1.42, 44.51], [3.43, 2.27, 44.55], [2.37, 1.43, 42.61], [0.18, 2.29, 42.61], [5.65, 1.43, 40.68], [3.45, 2.29, 40.68], [2.37, 1.43, 38.75], [0.18, 2.29, 38.75], [5.65, 1.43, 36.82], [3.45, 2.29, 36.82], [2.36, 1.41, 34.96], [0.17, 2.29, 34.91], [5.61, 1.38, 33.06], [3.46, 2.3, 33.01], [1.98, 1.16, 31.7], [0.05, 2.28, 31.13]], "relaxed_positions_A": [[0.82, 9.71, 7.45], [2.46, 2.83, 8.06], [0.82, 7.48, 8.2], [0.82, 4.0, 8.56], [2.46, 0.72, 8.43], [2.45, 5.59, 8.65], [2.46, 8.48, 9.66], [0.82, 1.16, 10.05], [0.82, 4.18, 10.66], [0.82, 9.05, 11.03], [2.46, 5.62, 11.03], [2.46, 2.37, 11.5], [0.82, 6.92, 11.68], [2.46, 9.59, 12.32], [2.46, 4.69, 13.03], [0.82, 2.03, 13.6], [2.46, 7.31, 13.77], [2.46, 0.69, 14.25], [0.82, 4.12, 14.31], [0.82, 9.04, 14.67], [0.82, 6.11, 15.29], [2.46, 3.72, 15.77], [2.46, 0.79, 16.39], [2.46, 5.71, 16.75], [0.82, 9.14, 16.81], [0.82, 2.51, 17.29], [2.46, 7.8, 17.45], [0.82, 5.13, 18.03], [0.82, 0.22, 18.78], [2.46, 2.88, 19.36], [0.82, 7.43, 19.53], [0.82, 4.23, 20.01], [2.46, 0.8, 20.06], [2.46, 5.71, 20.43], [2.46, 8.64, 21.05], [0.82, 1.19, 21.53], [0.82, 4.12, 22.15], [0.82, 9.03, 22.51], [2.46, 5.6, 22.57], [2.46, 2.4, 23.04], [0.82, 6.95, 23.21], [2.46, 9.61, 23.79], [2.47, 4.7, 24.55], [0.83, 2.04, 25.24], [2.45, 7.32, 25.38], [2.46, 0.65, 25.77], [0.81, 4.14, 25.74], [0.78, 9.07, 26.26], [0.75, 6.03, 26.77], [2.53, 3.74, 27.32], [2.55, 0.76, 28.0], [2.44, 5.66, 28.25], [0.82, 8.99, 28.5], [0.86, 2.46, 28.43], [2.44, 7.7, 28.18], [0.8, 5.02, 29.52], [4.09, 9.71, 7.45], [5.73, 2.83, 8.06], [4.09, 7.48, 8.2], [4.09, 4.0, 8.56], [5.73, 0.72, 8.43], [5.73, 5.59, 8.65], [5.73, 8.48, 9.66], [4.09, 1.16, 10.05], [4.09, 4.18, 10.66], [4.09, 9.05, 11.03], [5.73, 5.62, 11.03], [5.73, 2.37, 11.5], [4.09, 6.92, 11.68], [5.73, 9.59, 12.32], [5.73, 4.69, 13.03], [4.09, 2.03, 13.6], [5.73, 7.31, 13.77], [5.73, 0.69, 14.25], [4.09, 4.12, 14.31], [4.09, 9.04, 14.67], [4.09, 6.11, 15.29], [5.73, 3.72, 15.77], [5.73, 0.79, 16.39], [5.73, 5.71, 16.75], [4.09, 9.14, 16.81], [4.09, 2.51, 17.29], [5.73, 7.8, 17.45], [4.09, 5.13, 18.03], [4.09, 0.22, 18.78], [5.73, 2.88, 19.36], [4.09, 7.43, 19.53], [4.09, 4.23, 20.01], [5.73, 0.8, 20.06], [5.73, 5.71, 20.43], [5.73, 8.64, 21.05], [4.09, 1.19, 21.53], [4.09, 4.12, 22.15], [4.09, 9.03, 22.51], [5.73, 5.6, 22.57], [5.73, 2.4, 23.04], [4.09, 6.95, 23.21], [5.73, 9.61, 23.79], [5.72, 4.66, 24.51], [4.1, 2.01, 25.14], [5.74, 7.32, 25.21], [5.74, 0.66, 25.78], [4.11, 4.08, 25.81], [4.13, 9.04, 26.1], [4.16, 6.06, 26.79], [5.69, 3.69, 27.31], [5.7, 0.67, 28.05], [5.73, 5.72, 28.22], [4.05, 9.02, 28.19], [4.17, 2.49, 28.92], [5.5, 7.84, 29.31], [4.07, 4.98, 29.64], [0.95, 7.74, 48.01], [5.52, 8.77, 48.6], [4.55, 7.99, 46.59], [2.35, 8.85, 46.5], [1.27, 7.98, 44.57], [5.61, 8.83, 44.6], [4.55, 7.99, 42.66], [2.36, 8.84, 42.66], [1.28, 7.99, 40.73], [5.63, 8.84, 40.73], [4.55, 7.99, 38.8], [2.36, 8.84, 38.8], [1.28, 7.99, 36.87], [5.63, 8.84, 36.87], [4.57, 7.99, 34.91], [2.37, 8.84, 34.93], [1.35, 8.07, 32.93], [5.64, 8.81, 32.92], [4.66, 7.89, 30.96], [2.37, 8.92, 30.92], [3.13, 4.47, 48.01], [1.15, 5.49, 48.6], [0.18, 4.72, 46.59], [4.54, 5.57, 46.5], [3.45, 4.7, 44.57], [1.25, 5.55, 44.6], [0.18, 4.71, 42.66], [4.54, 5.57, 42.66], [3.46, 4.71, 40.73], [1.26, 5.57, 40.73], [0.18, 4.71, 38.8], [4.54, 5.57, 38.8], [3.46, 4.71, 36.87], [1.26, 5.57, 36.87], [0.18, 4.71, 34.95], [4.54, 5.58, 34.94], [3.41, 4.69, 33.06], [1.27, 5.64, 33.04], [0.25, 4.68, 31.17], [4.56, 5.52, 31.17], [5.32, 1.19, 48.01], [3.33, 2.22, 48.6], [2.36, 1.44, 46.59], [0.17, 2.3, 46.5], [5.63, 1.42, 44.57], [3.43, 2.28, 44.6], [2.37, 1.43, 42.66], [0.17, 2.29, 42.66], [5.64, 1.43, 40.73], [3.45, 2.29, 40.73], [2.37, 1.43, 38.8], [0.17, 2.29, 38.8], [5.64, 1.43, 36.87], [3.45, 2.29, 36.87], [2.34, 1.42, 34.98], [0.16, 2.3, 34.97], [5.63, 1.39, 33.08], [3.45, 2.31, 33.09], [1.94, 1.21, 31.74], [-0.02, 2.32, 31.17]], "largest_force_eV_per_A": 0.029}, "notes_on_the_results": {"warnings": ["The slab of SrIn₂O₄ carries a field, by which its levels are put 0.35 eV lower at the interface than in its middle. The values are less sure for that."]}, "run_times": ["structure search with the learned potential PET-MAD and D3 (172 atoms): 342 s on 16 vCPUs (AMD EPYC).", "r²SCAN+rVV10 potentials and edges of a bulk crystal in our DFT code, 2 runs (2 to 28 atoms): 10 to 12 s each on 16 vCPUs (AMD EPYC).", "HSE06 band edges of a bulk crystal in our DFT code (28 atoms): 8 s on 60 vCPUs (AMD EPYC).", "HSE06 band edges of a bulk crystal in our DFT code (2 atoms): 4 s on 16 vCPUs (AMD EPYC).", "r²SCAN+rVV10 relaxation of a slab in our DFT code, 3 runs (60 to 172 atoms): 35 to 663 s each on 16 vCPUs (AMD EPYC).", "r²SCAN+rVV10 single point of a slab in our DFT code, 3 runs (60 to 172 atoms): 19 to 201 s each on 16 vCPUs (AMD EPYC, Intel Xeon)."]}